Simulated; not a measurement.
{"formula": "Ba7CaIr2O12", "space_group": "R32", "property": "effective masses", "method": {"name": "r²SCAN without spin–orbit coupling or phonons, as the bare bands' conductivity masses, averaged over each edge's carriers at 300 K", "program": "The DFT code and BoltzTraP2 26.3.1", "known_error": "We have no test on magnets or on bands as narrow as its electrons', whose masses depend strongly on the functional, and whose real carriers often hop as small polarons."}, "notes": ["A carrier's mass is the harmonic mean over directions.", "The distance to the next band is the least at one k-point, among the states within 0.1 eV of the edge.", "The masses are averaged over magnetic domains.", "A density-of-states mass is that of one band with both spins which would hold as many carriers.", "Spin–orbit coupling on its heavy atoms can change the masses markedly.", "The moments are held in their order, which a real crystal may have lost at 300 K. Another order, even of nearly the same energy, can halve or double a heavy mass.", "The remaining notes are on the crystal's structure and ground state.", "The ground state's two gaps alone don't show whether spin–orbit coupling has inverted the bands.", "The magnetic orders were compared without spin–orbit coupling, which is strong on Ir, and can change which is lowest.", "r²SCAN can choose the wrong magnetic order, or give one to a crystal that really has none."], "caution": "Some of these results are doubtful; see the notes after them.", "values": {"electron_mass_mₑ": 5.2, "electron_masses_by_direction_mₑ": {"in the ab plane": 4.7, "along c": 6.6}, "electron_density_of_states_mass_mₑ": 3.1, "effective_density_of_conduction_states_at_300_K_per_cm3": 1.4e+20, "conduction_bottom_at": "Γ", "distance_to_the_next_conduction_band_of_its_spin_eV": 0.01, "distance_to_the_conduction_bottom_of_the_other_spin_eV": 1.87, "hole_mass_mₑ": 3.0, "hole_masses_by_direction_mₑ": {"in the ab plane": 3.8, "along c": 2.1}, "hole_density_of_states_mass_mₑ": 2.3, "effective_density_of_valence_states_at_300_K_per_cm3": 8.8e+19, "valence_top_at": "Γ", "distance_to_the_next_valence_band_of_its_spin_eV": 0.05, "distance_to_the_valence_top_of_the_other_spin_eV": 0.15}, "structure": {"cell": {"a": 10.262, "c": 12.195}, "sites": [["Ba", "3a", 0, 0, 0], ["Ba", "9d", 0.3645, 0, 0], ["Ba", "9e", 0.6385, 0, 0.5], ["Ca", "3b", 0, 0, 0.5], ["Ir", "6c", 0, 0, 0.2583], ["O", "18f", 0.0202, 0.1739, 0.1599], ["O", "18f", 0.0192, 0.8495, 0.6406]], "relaxed_in": "r²SCAN", "starting_structure": "a guess, made by putting other elements into another crystal's structure, and relaxing or resizing it with learned potentials"}, "ground_state": {"method": "r²SCAN", "program": "dft", "energy_above_hull_meV_per_atom": 8, "magnetic_order": "ferromagnetic", "kind_of_order_is_decided_in_this_method": false}, "notes_on_the_results": {"notes": ["The gap of these bands, 0.14 eV, is well under HSE06's, 1.33, but HSE06 can overstate the gaps of such compounds, so either may be the nearer.", "The real crystal may be a metal, without these band edges.", "The remaining notes are on the crystal's structure and ground state.", "The magnetic order is undecided, since the lowest states are too close to rank with confidence.", "The gap depends on the order: in r²SCAN and on the same k-points, another state, with opposed spins and no net moment, has a gap that is 0.19 eV wider.", "A distortion to a lower symmetry strains the crystal by up to 0.6% and shifts atoms by up to 0.04 Å, which is averaged out in the structure that is given.", "Without a U, the gap in r²SCAN of a compound with moments on an open d shell can be several times too narrow."]}, "run_times": {"this_property": ["r²SCAN single point with band energies, 5 runs (22 atoms, 108 k-points, spin-polarised): from 60 s (bands at 44 k-points) to 2.7 min (bands at 320 k-points) on 16 vCPUs (AMD EPYC), summing to 10 min.", "BoltzTraP2, band interpolation and Boltzmann transport (22 atoms, 9 bands, 520 irreducible k-points): 6 s on 4 vCPUs (Intel Xeon).", "Together these used 2.8 vCPU-hours."]}}